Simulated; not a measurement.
{"formula": "Cs3GeCl6", "space_group": "P2_1/c", "property": "orbital make-up of the electronic states", "method": {"name": "r²SCAN+rVV10, with Löwdin's projections of the states", "program": "our DFT code", "known_error": "In our tests on 61 crystals, our DFT code and VASP agreed within 0.05 eV on a centre and 1 point on a share nine times in ten, but another choice of orbitals often changes a share by 10 to 60% of itself, and typically moves a centre by 0.1 eV, or by 0.3 for an early metal's d and 0.7 for a metal's p."}, "notes": ["Our DFT code projects the states on free atoms' orbitals, made orthogonal by Löwdin's method, and our own script averages over energy, so counts and shares are approximate.", "A shell's centre is the mean energy of the middle 80% of its filled states, over all its element's atoms, and its marks are the means around their 10% and 90% points. Its count includes its share of the bonds, so a formally empty shell has one too.", "Energies are from the valence-band top, and states are counted down to −17 eV. A shell may have gaps between its marks, so its centre is a mean and needn't be a level. Weight in a distant band can pull a mark far out, and the centre too.", "The shares of the highest filled and the lowest empty state are means over any states that are degenerate with them. Those within 0.3 eV can differ, since a flatter band nearby can outweigh that state.", "The rest of the states lies in shells that aren't named, such as most elements' outer s, or in no orbital, as between the atoms. Most metals' empty p shells aren't projected on, so their neighbours' counts and shares take in part of that weight.", "The empty d shell of Cs isn't projected on, so the other atoms' shares take in part of that weight.", "These states are calculated without spin–orbit coupling, which would split Cs 5p.", "The remaining notes are on the crystal's structure and ground state.", "r²SCAN+rVV10 can choose the wrong magnetic order, or give one to a crystal that really has none."], "caution": "The crystal's structure or ground state is in some doubt; see the notes after the results.", "structure": {"cell": {"a": 7.531, "b": 8.218, "c": 13.491, "beta": 123.74}, "sites": [["Cs", "2a", 0, 0, 0], ["Cs", "4e", 0.2271, 0.0699, 0.7533], ["Ge", "2d", 0.5, 0, 0.5], ["Cl", "4e", 0.1899, 0.1542, 0.4664], ["Cl", "4e", 0.3037, 0.7397, 0.457], ["Cl", "4e", 0.363, 0.0227, 0.2871]], "relaxed_in": "r²SCAN+rVV10", "starting_structure": "a guess, made by putting other elements into a known structure and scaling its cell"}, "values": {"filled_shells": {"Cs 5p": {"electrons_per_atom": 6.0, "centre_eV": -7.97, "lower_mark_eV": -8.2, "upper_mark_eV": -7.6}, "Ge 4s": {"electrons_per_atom": 1.6, "centre_eV": -7.41, "lower_mark_eV": -14.0, "upper_mark_eV": 0.0}, "Ge 4p": {"electrons_per_atom": 1.7, "centre_eV": null, "lower_mark_eV": null, "upper_mark_eV": -4.5}, "Cl 3p": {"electrons_per_atom": 5.6, "centre_eV": -2.91, "lower_mark_eV": -4.9, "upper_mark_eV": -2.1}}, "shares_within_0.3_eV_of_the_valence_band_top_percent": {"Cl 3p": 59, "Ge 4s": 34, "the rest": 7}, "shares_within_0.3_eV_of_the_conduction_band_bottom_percent": {"Cl 3p": 57, "Ge 4s": 36, "the rest": 7}, "shares_of_the_highest_filled_state_percent": {"Cl 3p": 60, "Ge 4s": 34, "the rest": 6}, "shares_of_the_lowest_empty_state_percent": {"Cl 3p": 56, "Ge 4s": 35, "the rest": 9}}, "ground_state": {"method": "r²SCAN+rVV10", "program": "our DFT code", "energy_above_hull_meV_per_atom": 108, "magnetic_order": "antiferromagnetic"}, "notes_on_the_results": {"notes": ["Part of Ge 4p lies far down, among the s bands, which pull its lower mark down to −15.4 eV, and can pull its centre too, which comes out at −7.15 eV, so neither is given as a value.", "The highest energy at which Cs 5p holds most of the states is −7.52 eV, and the next band begins 2.70 eV above that.", "The remaining notes are on the crystal's structure and ground state.", "Where a spin is spread over several atoms, as here, the gap in r²SCAN+rVV10 was typically about half of HSE06's in our tests."]}, "run_times": {"this_property": ["Our DFT code, r²SCAN+rVV10 single point with density of states (40 atoms, 36 k-points, 175-point k-mesh for the density of states, spin-polarised): 5.4 min on 16 vCPUs (Intel Xeon)."]}}